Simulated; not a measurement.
{"formula": "GaSbS3", "space_group": "Pnma", "property": "effective masses", "method": {"name": "r²SCAN+rVV10 without spin–orbit coupling or phonons, as the bare bands' conductivity masses, averaged over each edge's carriers at 300 K", "program": "The DFT code and BoltzTraP2 26.3.1", "known_error": "In our tests against HSE06 with spin–orbit coupling, r²SCAN's mean masses were 8% off for the electrons of 12 semiconductors and 13% off for the holes of nine, which were mostly too light."}, "notes": ["The layers lie in the ab plane.", "A carrier's mass is the harmonic mean over directions.", "The distance to the next band is the least at one k-point, among the states within 0.1 eV of the edge.", "Spin–orbit coupling on its heavy atoms can change the masses markedly.", "Coordinates of k are in the reciprocal axes of the conventional cell.", "The remaining notes are on the crystal's structure and ground state.", "The gap in r²SCAN+rVV10 is typically 20 to 30% too narrow, by our tests."], "values": {"electron_mass_mₑ": 0.73, "electron_masses_by_direction_mₑ": {"along a": 0.6, "along b": 0.65, "along c": 1.1}, "electron_mass_within_layers_mₑ": 0.63, "electron_density_of_states_mass_mₑ": 0.72, "effective_density_of_conduction_states_at_300_K_per_cm3": 1.5e+19, "conduction_bottom_at": "Γ", "distance_to_the_next_conduction_band_eV": 0.38, "hole_mass_mₑ": 1.3, "hole_masses_by_direction_mₑ": {"along b": 0.54, "along a": 2.4, "along c": 7.6}, "hole_mass_within_layers_mₑ": 0.88, "hole_density_of_states_mass_mₑ": 5.3, "effective_density_of_valence_states_at_300_K_per_cm3": 3.1e+20, "valence_top_at": "near k = (0, 0.12, 0)", "distance_to_the_next_valence_band_eV": 0.0}, "structure": {"cell": {"a": 9.093, "b": 3.841, "c": 13.016}, "sites": [["Ga", "4c", 0.0933, 0.25, 0.0738], ["Sb", "4c", 0.0237, 0.25, 0.6284], ["S", "4c", 0.0529, 0.25, 0.8974], ["S", "4c", 0.148, 0.25, 0.462], ["S", "4c", 0.277, 0.25, 0.1863]], "relaxed_in": "r²SCAN+rVV10", "starting_structure": "a guess, made by putting other elements into another crystal's structure, and relaxing or resizing it with learned potentials"}, "ground_state": {"method": "r²SCAN+rVV10", "program": "dft", "energy_above_hull_meV_per_atom": 33, "magnetic_order": "none"}, "run_times": {"this_property": ["r²SCAN+rVV10 single point with band energies, 6 runs (20 atoms, 20 k-points): from 11 s (bands at 36 k-points) to 34 s (bands at 320 k-points) on 16 vCPUs (AMD EPYC), summing to 2.4 min.", "r²SCAN+rVV10 single point with band energies (20 atoms, 20 k-points, bands at 1 k-point): 13 s on 4 vCPUs (AMD EPYC).", "BoltzTraP2, band interpolation and Boltzmann transport (20 atoms, 6 bands, 708 irreducible k-points): 13 s on 4 vCPUs (Intel Xeon).", "Together these used 41 vCPU-minutes."]}}